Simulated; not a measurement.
{"series": "Ni clusters on Al(111)", "what_changes": "the number of atoms", "about": "These values are gathered from the members' own records, and the series may have further members that aren't given here. A pair of members is compared in the methods that have both. The methods disagree on it if two put it in opposite orders, each by more than any stated margin, and it's otherwise too close to tell if one is within that margin. Signs are counted likewise. A percentage is null where the mean size is within the margin. Agreement between methods doesn't show that they're right.", "quantities": [{"quantity": "binding of the last atom, against a lone adatom, in eV", "methods_and_checks": ["Slab DFT in our DFT code, on the lowest flat and heaped clusters that a search with learned potentials and DFT found. Each semilocal method relaxed those, and any hybrid's or VASP's values are single points. A positive binding is a gain. One that breaks or much stretches a bond of the slab counts as reacted, and is used only where no other was found, or where most clusters react. A cluster is heaped if an atom sits on top of others, or stands over 1.2 Å above one and clearly further from the slab, so an upright one counts. Any other is called flat, and can be tilted, puckered or even three-dimensional. Either may be a saddle. This method missed our own marks against measurements. In r²SCAN+rVV10, dimers' binding on metals had a median error of 47% (0.09 eV; always guessing the measured median gives 34%), too strong in 6 of 14, with the right sign in 10 of 11 changes over 0.1 eV. Lone atoms' binding, nearly all on metals, had a median error of 26% (0.53 eV; always guessing the measured median gives 15%), too strong in 21 of 26, with the right sign in 48 of 62 changes over 0.1 eV. Whether the flat cluster of six is the lower gave the observed wetting in 50 of 59 pairs, and wrongly said 'wets' in 9 and 'does not wet' in 0, while guessing that metals alone are wetted gets 50. No nitride, silica or passivated face was among these. The search can miss a form's lowest cluster, and the slab, its mesh or a sheet's cell can be too small. A search of twice the effort from another seed, on 25 random pairs whose surface mostly stays intact, ended over 0.1 eV lower for 8 of 129 structures and as much higher for 1 (by at most 1.2 eV, or 11% of that one's binding against free atoms). It found 6 forms that the first hadn't, and missed 3. With a denser mesh (and a metal one layer thicker) or a wider sheet, the binding per atom of 12 clusters of four against free atoms moved by at most 0.09 eV (2%). Heaped less flat moved by at most 0.11 eV (10% of its mean size), but for one case whose new search missed the lowest heap, by 2.0 eV."], "members": [{"member": "2 atoms", "r²SCAN+rVV10": 0.46, "RPBE": 0.31}, {"member": "3 atoms", "note": "A reacted structure lies 1.2 eV lower in r²SCAN+rVV10. Its own record lists doubts.", "r²SCAN+rVV10": 0.76, "RPBE": 0.52}, {"member": "4 atoms", "note": "A reacted structure lies 2.8 eV lower in r²SCAN+rVV10. Its own record lists doubts.", "r²SCAN+rVV10": 0.45, "RPBE": 0.25}, {"member": "5 atoms", "note": "A reacted structure lies 3.5 eV lower in r²SCAN+rVV10. Its own record lists doubts.", "r²SCAN+rVV10": 0.9}, {"member": "6 atoms", "note": "A reacted structure lies 4.4 eV lower in r²SCAN+rVV10. Its own record lists doubts.", "r²SCAN+rVV10": 0.6}], "agreement": {"margin": 0.05, "RPBE against r²SCAN+rVV10": {"on_each_member's_sign": {"agree": 3, "disagree": 0}, "on_each_pair's_order": {"agree": 2, "disagree": 0, "too_close_to_tell": 1}, "mean_difference": -0.197, "mean_absolute_difference_as_percent_of_the_mean_size": 35.3, "mean_absolute_difference_in_changes_between_members_as_percent_of_their_mean_size": 29.0}}}, {"quantity": "energy per atom over the bulk metal, in eV", "methods_and_checks": ["Slab DFT in our DFT code, on the lowest flat and heaped clusters that a search with learned potentials and DFT found. Each semilocal method relaxed those, and any hybrid's or VASP's values are single points. A positive binding is a gain. One that breaks or much stretches a bond of the slab counts as reacted, and is used only where no other was found, or where most clusters react. A cluster is heaped if an atom sits on top of others, or stands over 1.2 Å above one and clearly further from the slab, so an upright one counts. Any other is called flat, and can be tilted, puckered or even three-dimensional. Either may be a saddle. This method missed our own marks against measurements. In r²SCAN+rVV10, dimers' binding on metals had a median error of 47% (0.09 eV; always guessing the measured median gives 34%), too strong in 6 of 14, with the right sign in 10 of 11 changes over 0.1 eV. Lone atoms' binding, nearly all on metals, had a median error of 26% (0.53 eV; always guessing the measured median gives 15%), too strong in 21 of 26, with the right sign in 48 of 62 changes over 0.1 eV. Whether the flat cluster of six is the lower gave the observed wetting in 50 of 59 pairs, and wrongly said 'wets' in 9 and 'does not wet' in 0, while guessing that metals alone are wetted gets 50. No nitride, silica or passivated face was among these. The search can miss a form's lowest cluster, and the slab, its mesh or a sheet's cell can be too small. A search of twice the effort from another seed, on 25 random pairs whose surface mostly stays intact, ended over 0.1 eV lower for 8 of 129 structures and as much higher for 1 (by at most 1.2 eV, or 11% of that one's binding against free atoms). It found 6 forms that the first hadn't, and missed 3. With a denser mesh (and a metal one layer thicker) or a wider sheet, the binding per atom of 12 clusters of four against free atoms moved by at most 0.09 eV (2%). Heaped less flat moved by at most 0.11 eV (10% of its mean size), but for one case whose new search missed the lowest heap, by 2.0 eV."], "members": [{"member": "2 atoms", "r²SCAN+rVV10": 0.76, "RPBE": 0.32}, {"member": "3 atoms", "note": "A reacted structure lies 1.2 eV lower in r²SCAN+rVV10. Its own record lists doubts.", "r²SCAN+rVV10": 0.58, "RPBE": 0.2}, {"member": "4 atoms", "note": "A reacted structure lies 2.8 eV lower in r²SCAN+rVV10. Its own record lists doubts.", "r²SCAN+rVV10": 0.57, "RPBE": 0.21}, {"member": "5 atoms", "note": "A reacted structure lies 3.5 eV lower in r²SCAN+rVV10. Its own record lists doubts.", "r²SCAN+rVV10": 0.47}, {"member": "6 atoms", "note": "A reacted structure lies 4.4 eV lower in r²SCAN+rVV10. Its own record lists doubts.", "r²SCAN+rVV10": 0.46}], "agreement": {"margin": 0.04, "RPBE against r²SCAN+rVV10": {"on_each_member's_sign": {"agree": 3, "disagree": 0}, "on_each_pair's_order": {"agree": 2, "disagree": 0, "too_close_to_tell": 1}, "mean_difference": -0.393, "mean_absolute_difference_as_percent_of_the_mean_size": 61.8, "mean_absolute_difference_in_changes_between_members_as_percent_of_their_mean_size": 42.1}}}, {"quantity": "heaped less flat, for the whole cluster (positive if flat is lower), in eV", "methods_and_checks": ["Slab DFT in our DFT code, on the lowest flat and heaped clusters that a search with learned potentials and DFT found. Each semilocal method relaxed those, and any hybrid's or VASP's values are single points. A positive binding is a gain. One that breaks or much stretches a bond of the slab counts as reacted, and is used only where no other was found, or where most clusters react. A cluster is heaped if an atom sits on top of others, or stands over 1.2 Å above one and clearly further from the slab, so an upright one counts. Any other is called flat, and can be tilted, puckered or even three-dimensional. Either may be a saddle. This method missed our own marks against measurements. In r²SCAN+rVV10, dimers' binding on metals had a median error of 47% (0.09 eV; always guessing the measured median gives 34%), too strong in 6 of 14, with the right sign in 10 of 11 changes over 0.1 eV. Lone atoms' binding, nearly all on metals, had a median error of 26% (0.53 eV; always guessing the measured median gives 15%), too strong in 21 of 26, with the right sign in 48 of 62 changes over 0.1 eV. Whether the flat cluster of six is the lower gave the observed wetting in 50 of 59 pairs, and wrongly said 'wets' in 9 and 'does not wet' in 0, while guessing that metals alone are wetted gets 50. No nitride, silica or passivated face was among these. The search can miss a form's lowest cluster, and the slab, its mesh or a sheet's cell can be too small. A search of twice the effort from another seed, on 25 random pairs whose surface mostly stays intact, ended over 0.1 eV lower for 8 of 129 structures and as much higher for 1 (by at most 1.2 eV, or 11% of that one's binding against free atoms). It found 6 forms that the first hadn't, and missed 3. With a denser mesh (and a metal one layer thicker) or a wider sheet, the binding per atom of 12 clusters of four against free atoms moved by at most 0.09 eV (2%). Heaped less flat moved by at most 0.11 eV (10% of its mean size), but for one case whose new search missed the lowest heap, by 2.0 eV."], "members": [{"member": "4 atoms", "note": "A reacted structure lies 2.8 eV lower in r²SCAN+rVV10. Its own record lists doubts.", "r²SCAN+rVV10": 1.01, "RPBE": 0.98}, {"member": "5 atoms", "note": "A reacted structure lies 3.5 eV lower in r²SCAN+rVV10. Its own record lists doubts.", "r²SCAN+rVV10": 1.35}, {"member": "6 atoms", "note": "A reacted structure lies 4.4 eV lower in r²SCAN+rVV10. Its own record lists doubts.", "r²SCAN+rVV10": 0.53}], "agreement": {"margin": 0.05}}]}